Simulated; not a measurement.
{"formula": "La2MnPt9", "space_group": "P4/mmm", "property": "magnetic ground state among collinear orders", "method": {"name": "r²SCAN", "program": "dft", "known_error": "On metals of V to Ni other than oxides and halides in our tests, it told rightly whether a magnet has a net moment or is an antiferromagnet in 82 of 96, made strong magnets' net moments 14% too large on average, and gave moments to 13 of 22 that have no magnetic order. Its competing phases and elements may have used any of our builds. Put on one zero, their energies agreed within 0.13 meV per atom in nine of ten, but about one magnetic run in fifty ended in another state."}, "notes": ["The moments are spins alone, and a site's is that within a sphere whose radius is about 0.4 of its atom's shortest bond.", "A label such as Pt4 counts that element's sites, in the structure's order.", "The values with spin–orbit coupling rest on a further run, with no atom moved and the spins started along c. All the others leave it out.", "Plain r²SCAN's moments in the antiferromagnetic metals that we tested were about right where the measured ones are large, but 1 to 2 μB too high where those are about 2 μB or less. Plain r²SCAN also gives moments, small or large, to many metals that have no magnetic order."], "caution": "Some of these results are doubtful; see the notes after them.", "values": {"magnetic_order": "antiferromagnetic", "kind_of_order_is_decided_in_this_method": true, "net_moment_μB_per_formula_unit": 0.0, "site_moments_μB": {"Mn": [4.21, -4.21], "Pt4": [0.08, -0.08, 0.0]}, "with_spin_orbit": {"sizes_of_spin_moments_μB": {"Mn": 4.19}}, "without_it_on_the_same_k_points": {"sizes_of_spin_moments_μB": {"Mn": 4.21}}, "list_of_orders": [{"order": "the ground state's order (spins opposed in half of the Mn–Mn pairs at 4.14 Å and none at 12.29 Å)", "energy_meV_per_magnetic_atom": -12.5}, {"order": "spins opposed in half of the Mn–Mn pairs at 4.14 Å and all at 12.29 Å", "energy_meV_per_magnetic_atom": -12.0}, {"order": "spins opposed in none of the Mn–Mn pairs at 4.14 Å and all at 12.29 Å", "energy_meV_per_magnetic_atom": -1.8}, {"order": "parallel spins", "energy_meV_per_magnetic_atom": 0}, {"order": "spins opposed in all of the Mn–Mn pairs at 4.14 Å and all at 12.29 Å", "energy_meV_per_magnetic_atom": 33}]}, "structure": {"cell": {"a": 4.138, "c": 12.286}, "sites": [["La", "2g", 0, 0, 0.325], ["Mn", "1a", 0, 0, 0], ["Pt", "1c", 0.5, 0.5, 0], ["Pt", "2e", 0, 0.5, 0.5], ["Pt", "2h", 0.5, 0.5, 0.3234], ["Pt", "4i", 0, 0.5, 0.1468]], "relaxed_in": "r²SCAN", "starting_structure": "a guess, made by putting other elements into a known structure and scaling its cell"}, "ground_state": {"method": "r²SCAN", "program": "dft", "energy_above_hull_meV_per_atom": 163}, "notes_on_the_results": {"notes": ["By their coarse meshes of k-points, the list's energies can be several meV off.", "Spins are opposed in half of the Mn–Mn pairs at 4.14 Å and in all at 5.85 Å. The spins form alternating (100) layers, 4.1 Å apart.", "This is the lowest state found from six collinear starts. The list's distances and energies, per Mn, are from rougher runs with fewer k-points, on the structure relaxed from parallel spins. With the full k-points, and relaxed only where that promised a gain, this state lies 14.6 meV per Mn below parallel spins. Relaxing this order promised next to no gain, so its structure is the one to which the parallel start relaxed. The list leaves out further states, from +35 up."]}}